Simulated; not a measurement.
{"material": "amorphous Si₅₂Ta₃₁Y₁₇ oxide", "family": "silicate, aluminate and oxynitride glasses", "design": {"Al": 0, "Mg": 0, "Sr": 0, "La": 0, "Y": 17, "Sc": 0, "Ta": 31, "Ti": 0, "nitrogen": 0}, "nominal_atomic_percent": {"Si": 16.94, "Ta": 10.1, "Y": 5.54, "O": 67.43}, "method": "One small cell of this glass, which a learned potential quenched from the melt. r²SCAN in the DFT code relaxed the atoms without spin, in a cell whose volume the potential had set, and HSE06 was run on the result. A gap lies between a cell's highest filled and lowest empty levels at Γ, so tail and defect states count. The formation energy is from the elements' crystals and O₂ and N₂ molecules, with no correction. The quench is many orders of magnitude faster than any real melt's, and the glass has no hydrogen or pores, so a deposited film may be denser or lighter. This composition may crystallise or unmix when it is really melted.", "check_against_measurements": "None of these values has been checked against measurements.", "atoms_in_the_cell": {"O": 52, "Si": 13, "Ta": 8, "Y": 4}, "shows_crystalline_order": false, "formation_energy_ev_per_atom": -3.03, "r2scan_gap_ev": 3.747, "hse06_gap_ev": 4.848, "relaxation": {"converged": true, "steps": 16, "energy_change_ev": -0.349, "largest_force_left_ev_per_angstrom": 0.06}, "structure_from_the_learned_potential": {"cubic_cell_side_angstrom": 10.433, "positions_angstrom": {"O": [[8.291, 7.703, 5.806], [0.327, 6.854, 5.609], [6.335, 8.914, 9.738], [9.911, 1.946, 9.71], [4.34, 1.257, 0.324], [10.36, 8.396, 1.911], [4.266, 9.43, 5.174], [7.102, 0.372, 1.65], [9.226, 0.51, 7.613], [10.157, 0.252, 5.061], [8.742, 5.159, 5.456], [3.171, 3.064, 2.244], [5.145, 0.537, 8.332], [8.795, 4.209, 2.214], [4.993, 5.785, 8.92], [8.506, 9.198, 3.509], [8.173, 2.722, 6.218], [6.301, 0.519, 4.247], [1.349, 8.774, 4.113], [5.751, 8.76, 3.121], [5.684, 7.213, 5.255], [0.023, 1.052, 2.434], [7.825, 6.601, 3.065], [0.022, 2.909, 4.757], [4.074, 5.321, 0.956], [6.306, 6.55, 0.775], [0.867, 4.066, 2.337], [4.127, 2.819, 4.681], [5.753, 2.502, 2.678], [9.272, 6.399, 0.235], [7.455, 1.342, 9.309], [1.096, 7.482, 9.056], [2.082, 2.031, 9.745], [9.136, 9.794, 10.058], [1.574, 6.136, 1.012], [1.666, 6.204, 3.536], [6.357, 3.442, 0.256], [2.07, 10.405, 1.215], [2.957, 7.233, 5.601], [4.389, 4.867, 6.422], [0.721, 2.366, 7.412], [3.994, 7.769, 10.315], [6.371, 4.266, 4.76], [9.399, 6.186, 7.761], [5.011, 3.209, 8.343], [2.9, 9.926, 9.38], [6.848, 4.761, 7.289], [3.978, 0.605, 3.153], [8.195, 2.072, 3.473], [0.714, 4.245, 9.248], [4.566, 8.179, 7.425], [4.142, 5.163, 3.635]], "Si": [[5.291, 4.694, 7.79], [2.799, 0.757, 0.032], [4.892, 6.395, 0.007], [1.613, 7.296, 4.74], [6.914, 1.302, 2.918], [4.703, 4.332, 4.921], [4.183, 2.22, 3.149], [0.771, 2.629, 9.025], [5.01, 10.015, 3.887], [4.37, 7.957, 5.847], [9.309, 6.503, 6.193], [7.533, 4.179, 5.937], [8.941, 0.7, 9.219]], "Ta": [[9.804, 1.692, 6.214], [7.212, 7.883, 4.198], [10.343, 9.782, 3.288], [5.745, 2.036, 9.648], [9.935, 2.824, 2.973], [4.729, 9.258, 8.931], [2.657, 4.965, 2.236], [0.027, 6.032, 9.312]], "Y": [[6.637, 4.703, 1.997], [10.049, 6.089, 2.258], [1.819, 8.374, 0.447], [7.729, 8.796, 0.899]]}}, "structure_relaxed_by_dft": {"cubic_cell_side_angstrom": 10.433, "positions_angstrom": {"O": [[8.492, 7.686, 5.73], [0.389, 6.609, 5.19], [6.246, 8.935, 9.751], [9.872, 1.885, 9.749], [4.3, 1.284, 0.35], [0.017, 8.418, 2.002], [4.315, 9.435, 5.178], [7.005, 0.39, 1.647], [9.088, 0.485, 7.682], [10.092, 0.24, 5.108], [8.715, 5.126, 5.473], [3.157, 3.054, 2.244], [5.087, 0.514, 8.342], [8.818, 4.286, 2.278], [4.989, 5.78, 8.895], [8.525, 9.28, 3.486], [8.105, 2.68, 6.244], [6.326, 0.563, 4.282], [1.372, 8.889, 4.238], [5.833, 8.789, 3.142], [5.776, 7.264, 5.275], [0.066, 1.108, 2.531], [7.813, 6.679, 3.025], [10.362, 2.916, 4.829], [4.002, 5.285, 0.88], [6.245, 6.506, 0.795], [0.91, 4.167, 2.573], [4.1, 2.791, 4.683], [5.735, 2.515, 2.679], [9.269, 6.466, 0.18], [7.375, 1.359, 9.374], [1.148, 7.545, 9.106], [2.03, 2.009, 9.782], [9.03, 9.799, 10.162], [1.426, 5.962, 0.795], [1.962, 6.549, 3.178], [6.275, 3.468, 0.267], [2.054, 10.416, 1.29], [3.015, 7.2, 5.51], [4.385, 4.851, 6.397], [0.654, 2.259, 7.438], [3.973, 7.731, 10.333], [6.361, 4.239, 4.762], [9.739, 6.182, 7.652], [4.958, 3.191, 8.328], [2.887, 9.92, 9.464], [6.829, 4.736, 7.3], [4.01, 0.587, 3.152], [8.199, 2.096, 3.393], [0.674, 4.194, 9.214], [4.526, 8.135, 7.415], [4.159, 5.12, 3.603]], "Si": [[5.271, 4.672, 7.774], [2.76, 0.762, 0.091], [4.864, 6.372, 10.41], [1.716, 7.345, 4.583], [6.896, 1.315, 2.923], [4.699, 4.291, 4.906], [4.18, 2.201, 3.151], [0.716, 2.592, 9.052], [5.069, 10.037, 3.899], [4.412, 7.955, 5.831], [9.463, 6.433, 6.098], [7.514, 4.156, 5.953], [8.843, 0.684, 9.299]], "Ta": [[9.712, 1.613, 6.3], [7.3, 7.924, 4.229], [10.371, 9.814, 3.318], [5.675, 2.059, 9.666], [9.935, 2.865, 3.064], [4.669, 9.268, 8.9], [2.681, 4.945, 2.188], [0.159, 6.053, 9.392]], "Y": [[6.661, 4.678, 2.0], [10.09, 6.116, 2.205], [1.889, 8.368, 0.506], [7.583, 8.798, 0.929]]}}, "run_times": ["a learned potential's quench at 7 K/ps in LAMMPS, 4 melts to a run, 4 runs (396 to 399 atoms): 3,634 to 4,031 s each on 4 vCPUs (AMD EPYC).", "a learned potential's quench of 6 small cells in LAMMPS (80 atoms): 263 s on 4 vCPUs (AMD EPYC).", "r²SCAN relaxation, 6 runs (76 to 80 atoms): 75 to 226 s each on 16 vCPUs (Intel Xeon).", "r²SCAN single point, 6 runs (76 to 80 atoms): 9 to 28 s each on 16 vCPUs (Intel Xeon).", "HSE06 single point, 6 runs (76 to 80 atoms): 18 to 38 s each on 16 vCPUs (Intel Xeon)."]}